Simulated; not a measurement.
{"formula": "FrMg4P3", "space_group": "P4/mmm", "property": "effective masses", "method": {"name": "r²SCAN+rVV10 without spin–orbit coupling or phonons, as the bare bands' conductivity masses, averaged over each edge's carriers at 300 K", "program": "The DFT code and BoltzTraP2 26.3.1", "known_error": "In our tests against HSE06 with spin–orbit coupling, r²SCAN's mean masses were 8% off for the electrons of 12 semiconductors and 13% off for the holes of nine, which were mostly too light."}, "notes": ["A carrier's mass is the harmonic mean over directions.", "The distance to the next band is the least at one k-point, among the states within 0.1 eV of the edge.", "Spin–orbit coupling on its heavy atoms can change the masses markedly.", "The remaining notes are on the crystal's structure and ground state.", "Nearly all the compounds of Fr from which the hull is built are copies of like elements' compounds, so a missing competing phase is likelier than usual.", "The gap in r²SCAN+rVV10 is typically 20 to 30% too narrow, by our tests."], "structure": {"cell": {"a": 4.366, "c": 10.581}, "sites": [["Fr", "1a", 0, 0, 0], ["Mg", "4i", 0, 0.5, 0.3467], ["P", "1b", 0, 0, 0.5], ["P", "2h", 0.5, 0.5, 0.2288]], "relaxed_in": "r²SCAN+rVV10", "starting_structure": "a guess, made by putting other elements into another crystal's structure, with its cell estimated from like compounds, by learned potentials and a fit to DFT's volumes"}, "values": {"electron_mass_mₑ": 0.35, "electron_masses_by_direction_mₑ": {"in the ab plane": 0.34, "along c": 0.36}, "electron_density_of_states_mass_mₑ": 0.35, "effective_density_of_conduction_states_at_300_K_per_cm3": 5.2e+18, "conduction_bottom_at": "M", "distance_to_the_next_conduction_band_eV": 0.64, "hole_mass_mₑ": 1.4, "hole_masses_by_direction_mₑ": {"in the ab plane": 2.2, "along c": 0.84}, "hole_density_of_states_mass_mₑ": 3.0, "effective_density_of_valence_states_at_300_K_per_cm3": 1.3e+20, "valence_top_at": "Γ", "distance_to_the_next_valence_band_eV": 0.09}, "ground_state": {"method": "r²SCAN+rVV10", "program": "dft", "energy_above_hull_meV_per_atom": 0, "magnetic_order": "none"}, "run_times": {"this_property": ["r²SCAN+rVV10 single point with band energies, 3 runs (8 atoms, 64 k-points): from 11 s (bands at 1 k-point) to 24 s (bands at 40 k-points) on 4 vCPUs (Intel Xeon), summing to 57 s.", "r²SCAN+rVV10 single point with band energies, 4 runs (8 atoms, 64 k-points): from 8 s (bands at 255 k-points) to 18 s (bands at 320 k-points) on 16 vCPUs, summing to 56 s.", "BoltzTraP2, band interpolation and Boltzmann transport (8 atoms, 4 bands, 484 irreducible k-points): 11 s on 4 vCPUs (Intel Xeon).", "Together these used 19 vCPU-minutes."]}}